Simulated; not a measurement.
{"subject": "Diffusion of Zn along the (10-12)[1-210] symmetric tilt boundary of Ru (hcp)", "series": ["Solutes and the host's own atoms diffusing along the (10-12)[1-210] symmetric tilt boundary of Ru (hcp), in which the moving element changes", "Diffusion of Zn along grain boundaries of Ru (hcp), in which the boundary changes", "Diffusion of Zn along the (10-12)[1-210] symmetric tilt boundary of metals, in which the host changes"], "method": "Plane-wave PAW r²SCAN, at a cutoff of 450 eV, with no spin–orbit coupling, zero-point energy, tunnelling or entropy. The periodic cell has 128 sites and one defect, 8.3 Å from its images. Its size is fixed, as are the atoms at its second boundary, 12.7 Å away. The perfect crystal's cell has 96 sites, and meshes that are about as dense. A learned potential proposed the defect's forms and the hops between them, some of several atoms at once, within about 4.5 Å of the boundary. An optimiser of ours then relaxed on r²SCAN's forces the forms that might be lowest, and the forms and saddles of the lowest routes, aiming at 0.03 eV/Å, on 6 k-points and with a Gaussian smearing of 0.25 eV. Those runs had no spin. It passed by those of the host's hops that the potential, corrected by the case's DFT results, put about 0.3 eV or more under their route's top. For some lesser hop it found only a path that stays under the route's top, and no saddle. Hops in which atoms pass from site to site in a ring round the cell were left out. Each relaxed hop was traced from end to end, in steps that move no atom by more than about 1 Å, so a short one may have no points but its ends and its top. No frequencies were calculated. Each energy is a single point on 36 k-points, with a search for lower electronic states, extrapolated from a smearing of 0.15 eV. There the program solves a few k-points and interpolates to the rest, and the search's trials take a coarser mesh. The other methods are such single points on r²SCAN's deciding structures, on 36 k-points, scaled to their own volume of Ru: PBEsol (360 eV, lengths × 0.9954) and RPBE (360 eV, lengths × 1.0116). Lengths, charges and moments are r²SCAN's. A route is a chain of hops that carries Zn on without end, at least partly along the named direction, and its migration barrier is its highest point over that defect's lowest form. A guest and its vacancy or extra atom travel together, within about half the cell's width, so routes on which they part are left out. Each activation energy counts from the lowest state in its own cell, so where the boundary binds the mover it can have a higher one than the crystal and still carry more. An activation energy adds the cost of forming that defect from the lowest state of Zn in the same cell, with the host's atoms taken from or given to the perfect crystal.", "known_errors": "In random cases without a gap, a second search, twice as hard and on another potential, changed the easiest direction's value by 0.03 eV on average (2% of the mean value), and by over 0.1 eV in 4 of 32, and the other direction's by 0.02 eV on average (1% of the mean value), and by over 0.1 eV in 3 of 32. In tests, mostly of metals' grain boundaries, a new search in a cell of about twice the area changed the easiest direction's value by 0.15 eV on average (8% of the mean value), and by over 0.1 eV in 7 of 12, and the other direction's by 0.13 eV on average (6% of the mean value), and by over 0.1 eV in 3 of 11. One ordered boundary or interface at 0 K isn't a real one, which is more disordered and has many routes.", "lab_check": "This sort missed its lab check, of activation energies in metals. Differences between guests in one metal were off by 0.41 eV, or 148% of their measured size. Differences between metals' self-diffusion were off by 0.50 eV, or 54% of their measured size. Most guests' measurements are of the triple product, which includes segregation, and were compared with the route's top over the guest in the perfect crystal. The median of three of our higher-energy boundaries stood for a polycrystal. Each was taken in its easiest direction, though a real polycrystal needs the harder ones too.", "clean_boundary": {"method": "r²SCAN", "crystal": "hcp", "disorientation_deg": 84.59, "energy_J_m2": 0.97, "excess_volume_A": 0.09, "work_of_separation_J_m2": 5.69, "roomiest_hole_radius_A": 1.89, "roomiest_hole_radius_in_the_bulk_A": 1.89, "repeat_in_coincidence_cells": 1, "found_by": "A search of 2,447 trials on interatomic potentials, ranked by the learned PET-MAD, varied the grains' slide, the boundary's number of atoms and its repeat, at the crystal's composition. r²SCAN relaxed the lowest candidates, and this is the lowest of those that ended soundly, or the simplest that ties with it."}, "doubts": ["Some of these results are doubtful; see the notes after them."], "in_the_perfect_crystal": [{"defect": "Zn on a site", "searched": {"PET-MAD": {"starts": 5, "forms": 1}, "r²SCAN": {"forms": 1}}, "forms": [{"form": "A", "Zn": {"neighbours_A": {"Ru": [2.67, 2.67, 2.67, 2.67, 2.67, 2.67, 2.72, 2.72, 2.72, 2.72, 2.72, 2.73]}, "next_atom_beyond_those_A": 3.78, "Voronoi_volume_A3": 13.8, "from_the_nearest_Ru_site_A": 0.0, "Bader_charge_e": 0.32}, "over_the_lowest_form_eV": {"r²SCAN": 0.0}}], "lowest_form_over_the_lowest_state_of_Zn_here_eV": {"r²SCAN": 0.0, "PBEsol": 0.0, "RPBE": 0.0}}, {"defect": "Zn in place of Ru, with one Ru vacancy", "searched": {"PET-MAD": {"starts": 40, "forms": 10, "paths": 32}, "r²SCAN": {"forms": 8, "paths": 2, "further_tops_looked_at": 4}}, "forms": [{"form": "A", "Zn": {"neighbours_A": {"Ru": [2.63, 2.63, 2.67, 2.67, 2.69, 2.71, 2.71, 2.71, 2.71, 2.75, 2.75]}, "next_atom_beyond_those_A": 3.73, "Voronoi_volume_A3": 15.0, "from_the_nearest_Ru_site_A": 0.06, "Bader_charge_e": 0.3}, "emptiest_Ru_site_before_it_was_emptied": {"neighbours_A": {"Ru": [2.64, 2.64, 2.64, 2.64, 2.64, 2.64, 2.7, 2.7, 2.7, 2.7, 2.7, 2.7]}, "next_atom_beyond_those_A": 3.78, "Voronoi_volume_A3": 13.5}, "nearest_atom_to_that_site_now_A": 2.58, "Zn_to_that_A": 2.58, "over_the_lowest_form_eV": {"r²SCAN": 0.0}}, {"form": "B", "Zn": {"neighbours_A": {"Ru": [2.65, 2.65, 2.65, 2.65, 2.68, 2.68, 2.69, 2.71, 2.74, 2.75, 2.8]}, "next_atom_beyond_those_A": 3.72, "Voronoi_volume_A3": 15.0, "from_the_nearest_Ru_site_A": 0.05, "Bader_charge_e": 0.29}, "emptiest_Ru_site_before_it_was_emptied": {"neighbours_A": {"Ru": [2.64, 2.64, 2.64, 2.64, 2.64, 2.64, 2.7, 2.7, 2.7, 2.7, 2.7, 2.7]}, "next_atom_beyond_those_A": 3.78, "Voronoi_volume_A3": 13.5}, "nearest_atom_to_that_site_now_A": 2.61, "Zn_to_that_A": 2.65, "over_the_lowest_form_eV": {"r²SCAN": 0.06}}], "lowest_form_over_the_lowest_state_of_Zn_here_eV": {"r²SCAN": 2.55, "PBEsol": 2.76, "RPBE": 2.38}, "main_hops": [{"hop": 1, "between_forms": ["A", "A"], "atoms_that_move_A": [["Zn", 2.51]], "Zn_at_the_top": {"neighbours_A": {"Ru": [2.44, 2.44, 2.44, 2.44]}, "next_atom_beyond_those_A": 2.98, "Voronoi_volume_A3": 17.3, "Bader_charge_e": 0.37}, "top_over_its_two_ends_eV": {"r²SCAN": [0.93, 0.93]}, "top_over_the_lowest_form_eV": {"r²SCAN": 0.93}}, {"hop": 2, "between_forms": ["A", "B"], "atoms_that_move_A": [["Ru", 2.63]], "Ru_at_the_top": {"neighbours_A": {"Ru": [2.43, 2.43, 2.46], "Zn": [2.5]}, "next_atom_beyond_those_A": 2.95, "Voronoi_volume_A3": 17.3, "Bader_charge_e": 0.01}, "top_over_its_two_ends_eV": {"r²SCAN": [2.16, 2.1]}, "top_over_the_lowest_form_eV": {"r²SCAN": 2.16}}], "lowest_route_in_any_direction": {"hops_in_a_repeat": 6, "repeat_A": 4.26, "highest_hop": 2, "migration_barrier_eV": {"r²SCAN": 2.16, "PBEsol": 2.23, "RPBE": 2.02}}}, {"defect": "Zn as an interstitial, or on a site beside an interstitial Ru atom", "not_calculated": "The learned potential put this defect's forms, and any routes that it found, over 1 eV above another's."}], "at_the_boundary": [{"defect": "Zn on a site", "searched": {"PET-MAD": {"starts": 22, "forms": 6}, "r²SCAN": {"forms": 2}}, "forms": [{"form": "A", "Zn": {"height_A": 0.0, "neighbours_A": {"Ru": [2.54, 2.55, 2.55, 2.55, 2.6, 2.6, 2.61, 2.61, 2.67, 2.75, 2.75]}, "next_atom_beyond_those_A": 3.5, "Voronoi_volume_A3": 13.0, "from_the_nearest_Ru_site_A": 0.08, "Bader_charge_e": 0.27}, "over_the_lowest_form_eV": {"r²SCAN": 0.0}}], "lowest_form_over_the_lowest_state_of_Zn_here_eV": {"r²SCAN": 0.0, "PBEsol": 0.0, "RPBE": 0.0}}, {"defect": "Zn in place of Ru, with one Ru vacancy", "searched": {"PET-MAD": {"starts": 122, "forms": 97, "paths": 315}, "r²SCAN": {"forms": 14, "paths": 14, "further_tops_looked_at": 6}}, "forms": [{"form": "A", "Zn": {"height_A": 0.0, "neighbours_A": {"Ru": [2.52, 2.52, 2.55, 2.55, 2.58, 2.58, 2.6, 2.6, 2.66, 2.79]}, "next_atom_beyond_those_A": 3.47, "Voronoi_volume_A3": 13.4, "from_the_nearest_Ru_site_A": 0.09, "Bader_charge_e": 0.23}, "emptiest_Ru_site_before_it_was_emptied": {"height_A": 0.0, "neighbours_A": {"Ru": [2.53, 2.53, 2.53, 2.53, 2.59, 2.64, 2.64, 2.64, 2.64, 2.7, 2.7]}, "next_atom_beyond_those_A": 3.55, "Voronoi_volume_A3": 12.9}, "nearest_atom_to_that_site_now_A": 2.41, "Zn_to_that_A": 2.69, "over_the_lowest_form_eV": {"r²SCAN": 0.0}}, {"form": "B", "Zn": {"height_A": 1.81, "neighbours_A": {"Ru": [2.51, 2.6, 2.6, 2.7, 2.71, 2.72, 2.78, 2.79, 2.81, 2.86, 2.9]}, "next_atom_beyond_those_A": 3.59, "Voronoi_volume_A3": 15.3, "from_the_nearest_Ru_site_A": 0.17, "Bader_charge_e": 0.29}, "emptiest_Ru_site_before_it_was_emptied": {"height_A": 0.0, "neighbours_A": {"Ru": [2.53, 2.53, 2.53, 2.53, 2.59, 2.64, 2.64, 2.64, 2.64, 2.7, 2.7]}, "next_atom_beyond_those_A": 3.55, "Voronoi_volume_A3": 12.9}, "nearest_atom_to_that_site_now_A": 2.38, "Zn_to_that_A": 2.38, "over_the_lowest_form_eV": {"r²SCAN": 0.48}}, {"form": "C", "Zn": {"height_A": 3.15, "neighbours_A": {"Ru": [2.49, 2.53, 2.54, 2.54, 2.56, 2.57, 2.64, 2.65, 2.65, 2.78]}, "next_atom_beyond_those_A": 3.42, "Voronoi_volume_A3": 13.4, "from_the_nearest_Ru_site_A": 0.27, "Bader_charge_e": 0.23}, "emptiest_Ru_site_before_it_was_emptied": {"height_A": 2.92, "neighbours_A": {"Ru": [2.6, 2.6, 2.63, 2.63, 2.63, 2.65, 2.65, 2.7, 2.7, 2.74, 2.74, 2.94]}, "next_atom_beyond_those_A": 3.77, "Voronoi_volume_A3": 13.6}, "nearest_atom_to_that_site_now_A": 2.28, "Zn_to_that_A": 2.71, "over_the_lowest_form_eV": {"r²SCAN": 0.64}}, {"form": "D", "Zn": {"height_A": 1.97, "neighbours_A": {"Ru": [2.48, 2.54, 2.56, 2.57, 2.58, 2.7, 2.73, 2.74, 2.96, 2.97, 2.98]}, "next_atom_beyond_those_A": 3.5, "Voronoi_volume_A3": 14.5, "from_the_nearest_Ru_site_A": 0.09, "Bader_charge_e": 0.25}, "emptiest_Ru_site_before_it_was_emptied": {"height_A": 1.95, "neighbours_A": {"Ru": [2.53, 2.53, 2.59, 2.6, 2.6, 2.67, 2.67, 2.7, 2.7, 2.81, 2.93, 2.93]}, "next_atom_beyond_those_A": 3.66, "Voronoi_volume_A3": 13.6}, "nearest_atom_to_that_site_now_A": 2.38, "Zn_to_that_A": 2.72, "over_the_lowest_form_eV": {"r²SCAN": 0.84}}, {"form": "E", "Zn": {"height_A": 1.35, "neighbours_A": {"Ru": [2.53, 2.61, 2.63, 2.68, 2.72, 2.73, 2.78, 2.78, 2.8, 2.81, 2.87]}, "next_atom_beyond_those_A": 3.46, "Voronoi_volume_A3": 15.2, "from_the_nearest_Ru_site_A": 0.38, "Bader_charge_e": 0.3}, "emptiest_Ru_site_before_it_was_emptied": {"height_A": 2.92, "neighbours_A": {"Ru": [2.6, 2.6, 2.63, 2.63, 2.63, 2.65, 2.65, 2.7, 2.7, 2.74, 2.74, 2.94]}, "next_atom_beyond_those_A": 3.77, "Voronoi_volume_A3": 13.6}, "nearest_atom_to_that_site_now_A": 2.29, "Zn_to_that_A": 2.36, "over_the_lowest_form_eV": {"r²SCAN": 0.9}}, {"form": "F", "Zn": {"height_A": 2.84, "neighbours_A": {"Ru": [2.56, 2.6, 2.62, 2.64, 2.66, 2.69, 2.71, 2.76, 2.82, 2.87, 3.0]}, "next_atom_beyond_those_A": 3.7, "Voronoi_volume_A3": 15.5, "from_the_nearest_Ru_site_A": 0.13, "Bader_charge_e": 0.3}, "emptiest_Ru_site_before_it_was_emptied": {"height_A": 1.31, "neighbours_A": {"Ru": [2.62, 2.64, 2.64, 2.65, 2.65, 2.67, 2.67, 2.7, 2.7, 2.71, 2.71, 2.81]}, "next_atom_beyond_those_A": 3.66, "Voronoi_volume_A3": 13.6}, "nearest_atom_to_that_site_now_A": 2.5, "Zn_to_that_A": 2.52, "over_the_lowest_form_eV": {"r²SCAN": 1.17}}], "lowest_form_over_the_lowest_state_of_Zn_here_eV": {"r²SCAN": 1.33, "PBEsol": 1.45, "RPBE": 1.27}, "main_hops": [{"hop": 1, "between_forms": ["E", "F"], "atoms_that_move_A": [["Zn", 2.24]], "Zn_at_the_top": {"height_A": 2.06, "neighbours_A": {"Ru": [2.43, 2.46, 2.54, 2.59, 2.61]}, "next_atom_beyond_those_A": 3.0, "Voronoi_volume_A3": 17.2, "Bader_charge_e": 0.35}, "top_over_its_two_ends_eV": {"r²SCAN": [0.8, 0.54]}, "top_over_the_lowest_form_eV": {"r²SCAN": 1.71}}, {"hop": 2, "between_forms": ["D", "D"], "atoms_that_move_A": [["Zn", 2.73]], "Zn_at_the_top": {"height_A": 2.06, "neighbours_A": {"Ru": [2.32, 2.33, 2.41, 2.74, 2.77, 2.78]}, "next_atom_beyond_those_A": 3.27, "Voronoi_volume_A3": 17.2, "Bader_charge_e": 0.32}, "top_over_its_two_ends_eV": {"r²SCAN": [1.26, 1.26]}, "top_over_the_lowest_form_eV": {"r²SCAN": 2.1}}, {"hop": 3, "between_forms": ["D", "B"], "atoms_that_move_A": [["Ru", 2.29]], "Ru_at_the_top": {"height_A": 0.94, "neighbours_A": {"Zn": [2.42], "Ru": [2.43, 2.51, 2.55]}, "next_atom_beyond_those_A": 2.84, "Voronoi_volume_A3": 16.7, "Bader_charge_e": -0.02, "moment_muB": 0.54}, "top_over_its_two_ends_eV": {"r²SCAN": [1.34, 1.7]}, "top_over_the_lowest_form_eV": {"r²SCAN": 2.18}}, {"hop": 4, "between_forms": ["E", "one that isn't listed"], "atoms_that_move_A": [["Ru", 2.39]], "Ru_at_the_top": {"height_A": 2.15, "neighbours_A": {"Ru": [2.43, 2.51, 2.54, 2.61], "Zn": [2.46]}, "next_atom_beyond_those_A": 2.89, "Voronoi_volume_A3": 16.7, "Bader_charge_e": -0.02}, "top_over_the_lowest_form_eV": {"r²SCAN": 2.54}}, {"hop": 5, "between_forms": ["C", "F"], "atoms_that_move_A": [["Ru", 2.39]], "Ru_at_the_top": {"height_A": 2.27, "neighbours_A": {"Ru": [2.39, 2.48, 2.5], "Zn": [2.45]}, "next_atom_beyond_those_A": 2.8, "Voronoi_volume_A3": 16.5, "Bader_charge_e": 0.01}, "top_over_its_two_ends_eV": {"r²SCAN": [1.9, 1.36]}, "top_over_the_lowest_form_eV": {"r²SCAN": 2.54}}], "lowest_route_along_[1-210]": {"hops_in_a_repeat": 8, "repeat_A": {"[1-210]": 2.7, "[10-1-1]": 0.0}, "highest_hop": 3, "migration_barrier_eV": {"r²SCAN": 2.18, "PBEsol": 2.26, "RPBE": 1.99}}, "lowest_route_along_[10-1-1]": {"hops_in_a_repeat": 12, "repeat_A": {"[1-210]": 0.0, "[10-1-1]": 6.33}, "highest_hop": 5, "migration_barrier_eV": {"r²SCAN": 2.54, "PBEsol": 2.64, "RPBE": 2.34}}}, {"defect": "Zn as an interstitial, or on a site beside an interstitial Ru atom", "searched": {"PET-MAD": {"starts": 150, "forms": 50, "paths": 1098}, "r²SCAN": {"forms": 17, "paths": 11, "further_tops_looked_at": 18}}, "forms": [{"form": "A", "Zn": {"height_A": 1.08, "neighbours_A": {"Ru": [2.25, 2.27, 2.28, 2.32, 2.46, 2.46]}, "next_atom_beyond_those_A": 3.05, "Voronoi_volume_A3": 12.5, "from_the_nearest_Ru_site_A": 1.73, "Bader_charge_e": 0.18}, "over_the_lowest_form_eV": {"r²SCAN": 0.0}}, {"form": "B", "Zn": {"height_A": 0.01, "neighbours_A": {"Ru": [2.56, 2.57, 2.59, 2.61, 2.64, 2.64, 2.66, 2.68, 2.71, 2.72, 2.76, 2.81]}, "next_atom_beyond_those_A": 3.6, "Voronoi_volume_A3": 13.3, "from_the_nearest_Ru_site_A": 0.06, "Bader_charge_e": 0.3}, "Ru_atom_farthest_off_a_site": {"height_A": 0.66, "neighbours_A": {"Ru": [2.23, 2.28, 2.31, 2.47, 2.65], "Zn": [2.71]}, "next_atom_beyond_those_A": 2.88, "Voronoi_volume_A3": 13.1, "from_the_nearest_Ru_site_A": 1.28}, "Zn_to_that_A": 2.71, "host_atoms_well_off_their_sites": 2, "over_the_lowest_form_eV": {"r²SCAN": 0.03}}, {"form": "C", "Zn": {"height_A": 0.64, "neighbours_A": {"Ru": [2.27, 2.4, 2.4, 2.44, 2.52, 2.7, 2.8, 2.83, 2.89]}, "next_atom_beyond_those_A": 3.18, "Voronoi_volume_A3": 13.4, "from_the_nearest_Ru_site_A": 0.85, "Bader_charge_e": 0.24}, "Ru_atom_farthest_off_a_site": {"height_A": 0.65, "neighbours_A": {"Ru": [2.24, 2.32, 2.45], "Zn": [2.27]}, "next_atom_beyond_those_A": 2.7, "Voronoi_volume_A3": 13.1, "from_the_nearest_Ru_site_A": 1.46}, "Zn_to_that_A": 2.27, "host_atoms_well_off_their_sites": 1, "over_the_lowest_form_eV": {"r²SCAN": 0.07}}, {"form": "D", "Zn": {"height_A": 1.37, "neighbours_A": {"Ru": [2.67, 2.67, 2.68, 2.7, 2.71, 2.71, 2.71, 2.74, 2.76, 2.8, 2.82, 2.88]}, "next_atom_beyond_those_A": 3.4, "Voronoi_volume_A3": 14.6, "from_the_nearest_Ru_site_A": 0.07, "Bader_charge_e": 0.35}, "Ru_atom_farthest_off_a_site": {"height_A": 0.64, "neighbours_A": {"Ru": [2.26, 2.27, 2.32, 2.46, 2.69, 2.73, 2.81, 2.81]}, "next_atom_beyond_those_A": 2.97, "Voronoi_volume_A3": 13.2, "from_the_nearest_Ru_site_A": 1.41}, "Zn_to_that_A": 3.4, "host_atoms_well_off_their_sites": 2, "over_the_lowest_form_eV": {"r²SCAN": 0.35}}, {"form": "E", "Zn": {"height_A": 1.58, "neighbours_A": {"Ru": [2.44, 2.55, 2.56, 2.58, 2.59, 2.59, 2.66, 2.7, 2.73, 2.88, 2.94, 3.13]}, "next_atom_beyond_those_A": 3.63, "Voronoi_volume_A3": 13.4, "from_the_nearest_Ru_site_A": 0.79, "Bader_charge_e": 0.28}, "Ru_atom_farthest_off_a_site": {"height_A": 3.76, "neighbours_A": {"Ru": [2.26, 2.27, 2.33, 2.47, 2.63, 2.65, 2.71, 2.73]}, "next_atom_beyond_those_A": 2.88, "Voronoi_volume_A3": 12.8, "from_the_nearest_Ru_site_A": 1.38}, "Zn_to_that_A": 4.39, "host_atoms_well_off_their_sites": 3, "over_the_lowest_form_eV": {"r²SCAN": 0.57}}, {"form": "F", "Zn": {"height_A": 1.15, "neighbours_A": {"Ru": [2.6, 2.6, 2.64, 2.66, 2.66, 2.69, 2.69, 2.74, 2.74, 2.87, 2.87, 2.88, 3.07]}, "next_atom_beyond_those_A": 3.58, "Voronoi_volume_A3": 14.1, "from_the_nearest_Ru_site_A": 0.36, "Bader_charge_e": 0.36}, "Ru_atom_farthest_off_a_site": {"height_A": 3.76, "neighbours_A": {"Ru": [2.26, 2.26, 2.33, 2.47, 2.67, 2.67, 2.73, 2.73]}, "next_atom_beyond_those_A": 2.87, "Voronoi_volume_A3": 12.8, "from_the_nearest_Ru_site_A": 1.39}, "Zn_to_that_A": 2.87, "host_atoms_well_off_their_sites": 3, "over_the_lowest_form_eV": {"r²SCAN": 0.7}}], "lowest_form_over_the_lowest_state_of_Zn_here_eV": {"r²SCAN": 3.7, "PBEsol": 3.88, "RPBE": 3.5}, "main_hops": [{"hop": 1, "between_forms": ["C", "C"], "atoms_that_move_A": [["Zn", 2.7], ["Ru", 1.53], ["Ru", 1.49], ["Ru", 0.9]], "Zn_at_the_top": {"height_A": 1.2, "neighbours_A": {"Ru": [2.15, 2.21, 2.42, 2.42, 2.51, 2.51]}, "next_atom_beyond_those_A": 2.74, "Voronoi_volume_A3": 12.2, "Bader_charge_e": 0.19}, "top_over_its_two_ends_eV": {"r²SCAN": [0.62, 0.62]}, "top_over_the_lowest_form_eV": {"r²SCAN": 0.69}}, {"hop": 2, "between_forms": ["A", "E"], "atoms_that_move_A": [["Ru", 1.37], ["Ru", 1.35], ["Ru", 1.16], ["Zn", 1.08], ["Ru", 0.81]], "Zn_at_the_top": {"height_A": 1.49, "neighbours_A": {"Ru": [2.32, 2.48, 2.48, 2.52, 2.53, 2.56, 2.71, 2.75, 2.76, 2.83, 3.09]}, "next_atom_beyond_those_A": 3.55, "Voronoi_volume_A3": 13.0, "Bader_charge_e": 0.25}, "top_over_its_two_ends_eV": {"r²SCAN": [1.09, 0.53]}, "top_over_the_lowest_form_eV": {"r²SCAN": 1.09}}, {"hop": 3, "between_forms": ["one that isn't listed", "one that isn't listed"], "atoms_that_move_A": [["Ru", 2.77], ["Ru", 0.93], ["Ru", 0.89]], "Ru_at_the_top": {"height_A": 1.14, "neighbours_A": {"Ru": [2.12, 2.26, 2.43, 2.45, 2.59], "Zn": [2.59]}, "next_atom_beyond_those_A": 2.76, "Voronoi_volume_A3": 12.7, "Bader_charge_e": -0.09}, "top_over_the_lowest_form_eV": {"r²SCAN": 1.41}}, {"hop": 4, "between_forms": ["E", "one that isn't listed"], "atoms_that_move_A": [["Ru", 1.31], ["Ru", 0.87]], "Ru_at_the_top": {"height_A": 3.28, "neighbours_A": {"Ru": [2.3, 2.31, 2.44, 2.66, 2.71, 2.75], "Zn": [2.65]}, "next_atom_beyond_those_A": 2.91, "Voronoi_volume_A3": 14.2, "Bader_charge_e": -0.03}, "top_over_the_lowest_form_eV": {"r²SCAN": 1.45}}, {"hop": 5, "between_forms": ["D", "F"], "atoms_that_move_A": [["Ru", 1.84], ["Ru", 1.81], ["Ru", 1.36], ["Ru", 1.23], ["Ru", 1.11]], "Ru_at_the_top": {"height_A": 1.97, "neighbours_A": {"Ru": [2.24, 2.25, 2.39, 2.48, 2.51, 2.7], "Zn": [2.75]}, "next_atom_beyond_those_A": 2.92, "Voronoi_volume_A3": 13.0, "Bader_charge_e": -0.03}, "top_over_its_two_ends_eV": {"r²SCAN": [1.16, 0.81]}, "top_over_the_lowest_form_eV": {"r²SCAN": 1.51}}], "lowest_route_along_[1-210]": {"hops_in_a_repeat": 1, "repeat_A": {"[1-210]": 2.7, "[10-1-1]": 0.0}, "highest_hop": 1, "migration_barrier_eV": {"r²SCAN": 0.69, "PBEsol": 0.7, "RPBE": 0.65}}, "lowest_route_along_[10-1-1]": {"hops_in_a_repeat": 16, "repeat_A": {"[1-210]": 0.0, "[10-1-1]": 6.33}, "highest_hop": 5, "migration_barrier_eV": {"r²SCAN": 1.51, "PBEsol": 1.7, "RPBE": 1.3}}}], "result": {"in the perfect crystal": {"carried_in_r²SCAN_by": "Zn in place of Ru, with one Ru vacancy", "activation_energy_eV": {"r²SCAN": 4.71, "PBEsol": 4.98, "RPBE": 4.4}}, "along [1-210]": {"carried_in_r²SCAN_by": "Zn in place of Ru, with one Ru vacancy", "activation_energy_eV": {"r²SCAN": 3.51, "PBEsol": 3.71, "RPBE": 3.26}}, "along [10-1-1]": {"carried_in_r²SCAN_by": "Zn in place of Ru, with one Ru vacancy", "activation_energy_eV": {"r²SCAN": 3.87, "PBEsol": 4.09, "RPBE": 3.61}}, "easiest_top_over_the_lowest_state_in_the_perfect_crystal_eV": {"r²SCAN": 2.95, "PBEsol": 3.11, "RPBE": 2.78}, "easiest_direction_less_the_perfect_crystal_eV": {"r²SCAN": -1.2, "PBEsol": -1.28, "RPBE": -1.15}, "with_the_segregation_energy_counted": {"about": "That difference plus the segregation energy is the change in the activation energy of the flux of Zn, while it's dilute and in equilibrium with the perfect crystal. A strongly bound one soon fills its sites, and then gains less.", "easiest_direction_less_the_perfect_crystal_eV": {"r²SCAN": -1.76, "PBEsol": -1.87, "RPBE": -1.63}, "agreement": "The methods agree on the sign. In r²SCAN, PBEsol and RPBE that flux has a lower activation energy along the boundary. They span 0.24 eV, or 13% of the largest."}, "log10_rates": {"about": "The common logarithm of (kT/h) exp(−E/kT), per second, with that activation energy as E. The prefactor is assumed, and entropies and correlation are left out, so it may be off by a few powers of ten.", "at_100_C": {"easiest direction": {"r²SCAN": -34.5, "PBEsol": -37.2, "RPBE": -31.1, "spread": 6.1}, "perfect crystal": {"r²SCAN": -50.7, "PBEsol": -54.4, "RPBE": -46.5, "spread": 7.9}}, "at_400_C": {"easiest direction": {"r²SCAN": -13.1, "PBEsol": -14.6, "RPBE": -11.3, "spread": 3.3}, "perfect crystal": {"r²SCAN": -22.1, "PBEsol": -24.1, "RPBE": -19.8, "spread": 4.3}}}}, "structures": {"of": "Zn in place of Ru, with one Ru vacancy, at the boundary, relaxed in r²SCAN", "cell_A": [[5.4082, 6.3328, 0.0], [-5.4082, 6.3328, 0.0], [0.0, 0.0, 25.3881]], "boundary_at_z_A": 12.69, "symbols": "Ru Ru Ru Ru Ru Ru Ru Ru Ru Ru Ru Ru Ru Ru Ru Ru Ru Ru Ru Ru Ru Ru Ru Ru Ru Ru Ru Ru Ru Ru Ru Ru Ru Ru Ru Ru Ru Ru Ru Ru Ru Ru Ru Ru Ru Ru Ru Ru Ru Ru Ru Ru Ru Ru Ru Ru Ru Ru Ru Ru Ru Ru Ru Ru Ru Ru Ru Ru Ru Ru Ru Ru Ru Ru Ru Ru Ru Ru Ru Ru Ru Ru Ru Ru Ru Ru Ru Ru Ru Ru Ru Ru Ru Ru Ru Ru Ru Ru Ru Ru Ru Ru Ru Ru Ru Ru Ru Ru Ru Ru Ru Ru Ru Ru Ru Ru Ru Ru Ru Ru Ru Ru Ru Ru Ru Ru Zn", "lowest_form_A": [[-2.7, 10.18, 0.0], [-2.7, 7.59, 0.0], [-1.35, 12.03, 1.31], [-1.35, 9.3, 1.95], [-1.35, 9.3, 23.44], [-1.35, 12.03, 24.08], [0.0, 3.85, 0.0], [0.0, 1.26, 0.0], [1.35, 5.7, 1.31], [1.35, 2.97, 1.95], [1.35, 2.97, 23.44], [1.35, 5.7, 24.08], [0.0, 10.18, 0.0], [0.0, 7.59, 0.0], [1.35, 12.03, 1.31], [1.35, 9.3, 1.95], [1.35, 9.3, 23.44], [1.35, 12.03, 24.08], [2.7, 10.18, 0.0], [2.7, 7.59, 0.0], [4.06, 12.03, 1.31], [4.06, 9.3, 1.95], [4.06, 9.3, 23.44], [4.06, 12.03, 24.08], [-2.7, 7.3, 2.94], [-2.7, 11.05, 3.46], [-1.35, 9.06, 4.55], [-1.35, 6.48, 5.04], [-2.7, 10.79, 6.12], [-2.7, 8.2, 6.66], [-1.35, 12.52, 7.7], [-1.35, 9.93, 8.19], [-2.7, 7.93, 9.32], [-2.7, 11.68, 9.85], [-1.34, 9.7, 10.77], [-1.33, 6.97, 11.38], [-2.72, 11.39, 12.7], [-1.34, 6.97, 14.01], [-1.34, 9.7, 14.61], [-2.7, 11.68, 15.54], [-2.7, 7.93, 16.07], [-1.35, 9.93, 17.2], [-1.35, 12.52, 17.69], [-2.7, 8.2, 18.73], [-2.7, 10.79, 19.27], [-1.35, 6.48, 20.34], [-1.35, 9.06, 20.84], [-2.7, 11.05, 21.93], [-2.7, 7.3, 22.45], [0.0, 0.97, 2.94], [0.0, 4.72, 3.47], [1.35, 2.73, 4.55], [1.35, 0.14, 5.05], [-0.0, 4.45, 6.12], [-0.0, 1.86, 6.66], [1.36, 6.18, 7.71], [1.35, 3.6, 8.23], [0.01, 1.6, 9.32], [-0.01, 5.35, 9.84], [1.31, 3.36, 10.82], [1.33, 0.64, 11.39], [0.02, 4.95, 12.69], [1.33, 0.64, 14.0], [1.31, 3.36, 14.57], [-0.01, 5.35, 15.55], [0.01, 1.6, 16.07], [1.35, 3.6, 17.16], [1.36, 6.18, 17.68], [0.0, 1.86, 18.73], [0.0, 4.45, 19.26], [1.35, 0.14, 20.34], [1.35, 2.73, 20.84], [0.0, 4.72, 21.92], [0.0, 0.97, 22.45], [0.0, 7.3, 2.94], [0.0, 11.05, 3.46], [1.35, 9.07, 4.54], [1.35, 6.48, 5.04], [-0.0, 10.8, 6.1], [0.0, 8.19, 6.65], [1.36, 12.52, 7.69], [1.35, 9.92, 8.18], [-0.0, 7.92, 9.28], [0.0, 11.7, 9.81], [1.35, 9.71, 10.74], [1.35, 6.97, 11.39], [0.07, 8.82, 12.69], [-0.02, 11.42, 12.69], [1.35, 6.97, 14.0], [1.35, 9.71, 14.65], [0.0, 11.7, 15.58], [-0.0, 7.92, 16.11], [1.35, 9.92, 17.21], [1.36, 12.52, 17.7], [0.0, 8.19, 18.74], [-0.0, 10.8, 19.29], [1.35, 6.48, 20.34], [1.35, 9.07, 20.85], [0.0, 11.05, 21.93], [0.0, 7.3, 22.45], [2.7, 7.3, 2.94], [2.7, 11.05, 3.46], [4.06, 9.06, 4.55], [4.06, 6.48, 5.04], [2.71, 10.79, 6.1], [2.71, 8.19, 6.65], [4.06, 12.51, 7.7], [4.06, 9.93, 8.23], [2.71, 7.92, 9.29], [2.71, 11.69, 9.84], [4.11, 9.68, 10.86], [4.07, 7.01, 11.4], [2.65, 8.81, 12.69], [2.72, 11.4, 12.69], [4.07, 7.0, 13.99], [4.11, 9.68, 14.53], [2.71, 11.69, 15.55], [2.71, 7.92, 16.1], [4.06, 9.93, 17.16], [4.06, 12.51, 17.68], [2.71, 8.19, 18.74], [2.71, 10.79, 19.28], [4.06, 6.48, 20.34], [4.06, 9.06, 20.84], [2.7, 11.05, 21.93], [2.7, 7.3, 22.45], [-2.72, 8.73, 12.69]], "top_of_the_easiest_route_A": [[-2.7, 10.18, 0.0], [-2.7, 7.59, 0.0], [-1.35, 12.03, 1.31], [-1.35, 9.3, 1.95], [-1.35, 9.3, 23.44], [-1.35, 12.03, 24.08], [0.0, 3.85, 0.0], [0.0, 1.26, 0.0], [1.35, 5.7, 1.31], [1.35, 2.97, 1.95], [1.35, 2.97, 23.44], [1.35, 5.7, 24.08], [0.0, 10.18, 0.0], [0.0, 7.59, 0.0], [1.35, 12.03, 1.31], [1.35, 9.3, 1.95], [1.35, 9.3, 23.44], [1.35, 12.03, 24.08], [2.7, 10.18, 0.0], [2.7, 7.59, 0.0], [4.06, 12.03, 1.31], [4.06, 9.3, 1.95], [4.06, 9.3, 23.44], [4.06, 12.03, 24.08], [-2.7, 7.3, 2.94], [-2.7, 11.06, 3.46], [-1.35, 9.06, 4.54], [-1.35, 6.47, 5.05], [-2.71, 10.8, 6.09], [-2.7, 8.2, 6.65], [-1.34, 12.52, 7.73], [-1.35, 9.95, 8.13], [-2.72, 7.94, 9.31], [-2.74, 11.61, 9.8], [-1.41, 7.03, 11.42], [-3.28, 9.28, 11.76], [-2.7, 11.46, 12.86], [-1.36, 6.98, 14.0], [-1.42, 9.64, 14.54], [-2.71, 11.66, 15.58], [-2.71, 7.94, 16.1], [-1.36, 9.93, 17.16], [-1.35, 12.52, 17.69], [-2.71, 8.2, 18.74], [-2.71, 10.79, 19.27], [-1.35, 6.47, 20.34], [-1.36, 9.06, 20.84], [-2.71, 11.06, 21.93], [-2.7, 7.3, 22.46], [-0.0, 0.97, 2.93], [0.0, 4.72, 3.45], [1.35, 2.73, 4.55], [1.36, 0.14, 5.04], [0.01, 4.46, 6.1], [0.0, 1.86, 6.64], [1.35, 6.16, 7.72], [1.36, 3.61, 8.22], [0.01, 1.63, 9.3], [0.02, 5.32, 9.83], [1.35, 0.55, 11.42], [-0.08, 2.47, 12.62], [0.01, 5.08, 12.71], [1.37, 0.67, 14.0], [1.38, 3.33, 14.52], [-0.01, 5.35, 15.57], [0.01, 1.6, 16.12], [1.35, 3.6, 17.17], [1.34, 6.18, 17.69], [-0.0, 1.87, 18.75], [0.0, 4.46, 19.29], [1.35, 0.14, 20.35], [1.35, 2.73, 20.84], [0.0, 4.72, 21.93], [-0.0, 0.97, 22.46], [0.0, 7.3, 2.93], [0.0, 11.06, 3.45], [1.36, 9.06, 4.54], [1.36, 6.47, 5.05], [0.01, 10.8, 6.08], [0.01, 8.19, 6.64], [1.38, 12.54, 7.68], [1.36, 9.92, 8.17], [0.04, 7.88, 9.26], [0.05, 11.74, 9.75], [1.42, 9.7, 10.73], [1.38, 6.91, 11.4], [0.02, 8.81, 12.68], [-0.0, 11.42, 12.8], [1.34, 7.0, 14.01], [1.36, 9.69, 14.65], [-0.0, 11.68, 15.56], [-0.01, 7.93, 16.12], [1.34, 9.93, 17.21], [1.34, 12.52, 17.7], [-0.0, 8.2, 18.75], [-0.01, 10.8, 19.29], [1.35, 6.47, 20.35], [1.35, 9.06, 20.85], [-0.0, 11.06, 21.93], [-0.0, 7.3, 22.46], [2.71, 7.31, 2.93], [2.71, 11.06, 3.45], [4.06, 9.06, 4.55], [4.06, 6.47, 5.05], [2.7, 10.79, 6.09], [2.71, 8.19, 6.64], [4.06, 12.52, 7.72], [4.06, 9.91, 8.18], [2.7, 7.9, 9.27], [2.7, 11.7, 9.79], [4.03, 9.71, 10.73], [4.03, 6.9, 11.4], [2.66, 8.81, 12.69], [2.71, 11.41, 12.72], [4.07, 7.03, 14.02], [4.04, 9.68, 14.62], [2.7, 11.69, 15.6], [2.7, 7.93, 16.14], [4.06, 9.93, 17.21], [4.05, 12.52, 17.7], [2.7, 8.19, 18.76], [2.7, 10.8, 19.3], [4.05, 6.48, 20.35], [4.06, 9.07, 20.85], [2.7, 11.05, 21.93], [2.7, 7.3, 22.46], [-1.16, 9.75, 10.68]]}, "notes_on_the_results": {"doubts": ["For Zn as an interstitial, or on a site beside an interstitial Ru atom, at the boundary: its highest hop along [1-210] moves 4 atoms at once, by 6.6 Å in all, in a cell only 8.3 Å wide, so its barrier may depend on that width.", "For Zn as an interstitial, or on a site beside an interstitial Ru atom, at the boundary: its highest hop along [10-1-1] moves 5 atoms at once, by 7.4 Å in all, in a cell only 8.3 Å wide, so its barrier may depend on that width."]}, "run_times": ["search for forms and paths on the learned potential PET-MAD, 20 runs (95 to 129 atoms): 2 to 3,648 s each on 8 vCPUs (AMD EPYC, Intel Xeon).", "search for forms and paths on the learned potential PET-MAD, 2 runs (127 to 129 atoms): 1,155 to 5,882 s each on 16 vCPUs (AMD EPYC).", "force constants on the learned potential PET-MAD, from which DFT's optimiser starts, 18 runs (127 to 129 atoms): 38 to 272 s each on 8 vCPUs (AMD EPYC, Intel Xeon).", "r²SCAN relaxations of forms, paths and saddles in the DFT code, 24 runs (127 to 129 atoms): 22 to 214 s each on one H100.", "r²SCAN single point, with a search for lower electronic states, in the DFT code, 23 runs (127 to 129 atoms): 41 to 65 s each on one H100.", "PBEsol stresses of the perfect crystal, for its lattice, in the DFT code (2 atoms): 13 s on 16 vCPUs (AMD EPYC).", "PBEsol single point, with a search for lower electronic states, in the DFT code, 9 runs (127 to 129 atoms): 21 to 31 s each on one H100.", "RPBE stresses of the perfect crystal, for its lattice, in the DFT code (2 atoms): 13 s on 16 vCPUs (AMD EPYC).", "RPBE single point, with a search for lower electronic states, in the DFT code, 9 runs (127 to 129 atoms): 20 to 40 s each on one H100.", "r²SCAN single point, with a search for lower electronic states, in the DFT code (128 atoms): 682 s on 16 vCPUs (AMD EPYC).", "PBEsol single point, with a search for lower electronic states, in the DFT code (128 atoms): 284 s on 16 vCPUs (AMD EPYC).", "RPBE single point, with a search for lower electronic states, in the DFT code (128 atoms): 331 s on 16 vCPUs (AMD EPYC).", "r²SCAN relaxations of forms, paths and saddles in the DFT code, 10 runs (95 to 96 atoms): 195 to 823 s each on 8 vCPUs (AMD EPYC 9755, Intel Xeon).", "r²SCAN single point, with a search for lower electronic states, in the DFT code, 6 runs (95 to 96 atoms): 676 to 1,959 s each on 8 vCPUs (AMD EPYC, AMD EPYC 9755).", "PBEsol single point, with a search for lower electronic states, in the DFT code, 4 runs (95 to 96 atoms): 238 to 548 s each on 8 vCPUs (AMD EPYC, AMD EPYC 9755, Intel Xeon).", "RPBE single point, with a search for lower electronic states, in the DFT code, 4 runs (95 to 96 atoms): 251 to 640 s each on 8 vCPUs (AMD EPYC, AMD EPYC 9755, Intel Xeon)."]}